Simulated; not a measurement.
{"material": "I4/mmm TiAl₃(001) on P-3m1 Mg₃Sb₂(0001)", "family": "metals on semiconductors and insulators", "design": {"substrate": "Mg3Sb2", "film": "TiAl3", "fit": 1}, "method": "One abrupt interface between two stoichiometric slabs in vacuum, at 0 K, with the film strained to the substrate. Indices are on the axes of each space group's standard setting. Each crystal was relaxed beforehand in r²SCAN+rVV10 in VASP. The learned potential PET-MAD ranked its faces and endings, and with D3 chose the arrangement, and but for magnetic metals and some other magnets set the film's thinning and inner displacements and each slab's far face, which DFT holds as they are. r²SCAN+rVV10 in our DFT code (PAW, 480 eV, dipole correction) relaxed up to 6 Å on each side of the interface, and the same atoms of each slab alone, for up to three pairs of endings. The values are those of the pair with the highest work of separation less the cost of its two cuts, which is the potential's less what the bare slabs gain in DFT. Band edges are those of the unstrained bulk crystals in HSE06, plus any spin–orbit shift from r²SCAN in VASP, lined up by the atoms' potentials in each slab's middle, and followed to the interface along any field there.", "check_against_measurements": {"summary": "The barriers were compared with published measurements on 249 pairs, whatever face was measured and with a pair's two barriers related by its measured gap, and were 0.45 eV off for electrons and 0.53 for holes (root mean square), with the largest misses on wide gaps. Their differences between two substrates under one metal beat predicting none, though for electrons only narrowly without the gaps of over 5 eV, but those between two metals on one substrate didn't: they were 0.44 eV off against 0.38, though 70% of those measured at 0.2 eV or more had the right sign. The works were compared with those of 62 pairs, mostly from liquid drops on ceramics or glass and then raised by 28% (the median by which the solid metals' calculated surface energies exceed their liquids' measured surface tensions), and were 0.76 J/m² too high on average, most of all on nitrides, SiC and diamond, and their differences were worse than predicting none (1.04 against 0.54 J/m²). The dipole is unchecked. Where two metals' barriers were calculated to differ by 0.65 eV or more, the measured difference was typically a third of that, so a ranking of metals is the calculation's, and may not hold in real contacts. The 25 electron barriers that were calculated at 0.6 eV or less, with 1.5 eV or more for holes, were 0.5 eV too low on average. About a fifth of the library was added after this comparison: most of its magnets, ordered alloys and semimetals, every crystal of over 24 atoms, and those with Pr, Nd or a noble gas. Eleven electron barriers with those metals, seven of them Cr's, were then 0.77 eV off, or 0.43 without Cr on BN, which was 2.2 eV too low. Three more were stopped unfinished.", "properties": {"electron barrier": {"bar": "missed, with an error in a change of substrate of 0.63 eV, against a bar of 0.40 and 1.31 for predicting no change", "least_change_taken_as_resolved": "0.65 eV"}, "hole barrier": {"bar": "missed, with an error in a change of substrate of 0.80 eV, against a bar of 0.40 and 1.71 for predicting no change", "least_change_taken_as_resolved": "0.8 eV"}}, "failed": {"a barrier's change between two metals on one substrate": "an error of 0.44 eV, against a bar of 0.40 and 0.38 for predicting no change", "work of separation": "an error in a change of 1.04 J/m², against a bar of 0.45 and 0.54 for predicting no change"}}, "known_limit": "Against measurements of liquid metals on crystals with a gap, this method's works of separation did worse than predicting no change. They are those of ideal, clean faces, and can be many times the measured ones, above all on diamond, SiC and nitrides.", "warnings": ["Nothing tests how far the two crystals would react in time, or whether this interface could be grown. Other faces, endings or oxygen contents can give very different values."], "caution": "Some of these results are doubtful; see the notes after them.", "substrate": {"formula": "Mg3Sb2", "space_group": "P-3m1", "lattice_lengths_A": [4.559, 4.559, 7.203], "face": "(0001)", "cells_in_the_ending": 1, "outer_planes_before_relaxing": "Mg, Sb at 1.0 Å, Mg at 2.6 Å", "on_the_relaxed_bare_face": "each element's outermost atom lies at a depth of 0.0 Å for Mg and 0.7 Å for Sb", "hse06_gap_eV": 0.52, "r2scan_rvv10_gap_without_spin_orbit_coupling_eV": 0.54, "spin_orbit_coupling_included": true, "bare_ionisation_energy_eV": 3.56, "bare_electron_affinity_eV": 3.05}, "film": {"formula": "TiAl3", "space_group": "I4/mmm", "lattice_lengths_A": [3.816, 3.816, 8.548], "face": "(001)", "cells_in_the_ending": 1, "outer_planes_before_relaxing": "TiAl, Al₂ at 2.1 Å", "on_the_relaxed_bare_face": "each element's outermost atom lies at a depth of 0.0 Å for Al and 0.1 Å for Ti", "note": "The lattice lengths are the unstrained crystal's, and the bare levels the strained film's.", "bare_work_function_eV": 4.29}, "fit": "6 cells of TiAl₃(001) on 5 of Mg₃Sb₂(0001), with [010] along [1-100], in 90.0 Å² and 172 atoms; the film is strained by +3.5% and −0.4% in the plane and −0.4% along its normal", "values": {"electron_barrier_eV": -0.28, "hole_barrier_eV": 0.8, "work_of_separation_J_per_m2": 1.86, "shortest_distance_across_A": 2.8, "interface_dipole_eV": 1.53}, "standard_errors": {"electron_barrier_eV": 0.28, "hole_barrier_eV": 0.28, "interface_dipole_eV": 0.28}, "definitions": {"electron_barrier_eV": "The substrate's conduction edge less the Fermi level.", "hole_barrier_eV": "The Fermi level less the substrate's valence edge.", "work_of_separation_J_per_m2": "The energy to part the interface into two relaxed slabs, with the film still strained.", "shortest_distance_across_A": "The shortest distance between an atom of the substrate and one of the film.", "interface_dipole_eV": "How far joining raises the film's levels against the substrate's, from where a common vacuum level puts them.", "standard_errors": "Rough allowances for tied endings, a field in a slab, charge in r²SCAN's bands or a semimetal's gap on the k-mesh. They aren't statistical, and leave out the method's own error."}, "search": ["the learned potential PET-MAD, with D3's dispersion, relaxed 32 placings of 2 pairs of endings, and has a work of separation of 1.88 J/m² for this one", "Mg₃Sb₂ ends, before relaxing and in one cell of its face, in Mg, Sb at 1.0 Å, Mg at 2.6 Å", "TiAl₃ ends, before relaxing and in one cell of its face, in TiAl, Al₂ at 2.1 Å"], "other_endings": ["in the same DFT with TiAl₃ ending in Al₂, TiAl at 2.1 Å, which ranks 0.80 J/m² behind: electron barrier 0.21 eV, hole barrier 0.31 eV, dipole +1.02 eV and work of separation 1.09 J/m², with a bare work function of 4.27 eV for TiAl₃ and Al–Mg nearest across (its joined cell's furthest atom, of Sb, moved 0.29 Å)"], "bonding": "shortest distance across 2.80 Å (Ti–Sb, the film's atom first); contacts within 1.17 times their covalent radii and 0.7 Å of both atoms' shortest: Ti–Sb 11.1 per nm² at 2.80–3.23 Å, Al–Mg 7.8 per nm² at 2.83–3.03 Å, Ti–Mg 11.1 per nm² at 2.92–3.11 Å, Al–Sb 3.3 per nm² at 2.93–3.01 Å", "structure": {"cell_A": [[0.0, 7.897, 0.0], [-11.398, -3.948, 0.0], [0.0, 0.0, 53.76]], "symbols": "Mg Sb Mg Sb Mg Mg Sb Mg Sb Mg Mg Sb Mg Sb Mg Mg Sb Mg Sb Mg Mg Sb Mg Sb Mg Mg Sb Mg Sb Mg Mg Sb Mg Sb Mg Mg Sb Mg Sb Mg Mg Sb Mg Sb Mg Mg Sb Mg Sb Mg Mg Sb Mg Sb Mg Mg Sb Mg Sb Mg Mg Sb Mg Sb Mg Mg Sb Mg Sb Mg Mg Sb Mg Sb Mg Mg Sb Mg Sb Mg Mg Sb Mg Sb Mg Mg Sb Mg Sb Mg Mg Sb Mg Sb Mg Mg Sb Mg Sb Mg Al Al Ti Al Al Al Ti Al Al Al Ti Al Al Al Ti Al Al Al Ti Al Al Al Ti Al Al Al Ti Al Al Al Ti Al Al Al Ti Al Al Al Ti Al Al Al Ti Al Al Al Ti Al Al Al Ti Al Al Al Ti Al Al Al Ti Al Al Al Ti Al Al Al Ti Al Al Al Ti Al", "substrate_atoms": 100, "positions_from_the_learned_potential_A": [[-6.84, 1.32, 7.43], [-9.12, 2.64, 8.14], [-9.11, 0.0, 9.88], [-6.84, 1.32, 11.47], [-9.12, 2.63, 12.47], [-6.84, 1.32, 14.39], [-9.12, 2.63, 15.4], [-9.12, 0.0, 17.03], [-6.84, 1.32, 18.67], [-9.12, 2.63, 19.68], [-6.84, 1.32, 21.59], [-9.12, 2.63, 22.6], [-9.12, 0.0, 24.24], [-6.84, 1.32, 25.87], [-9.12, 2.63, 26.88], [-6.84, 1.32, 28.8], [-9.14, 2.58, 29.87], [-9.06, -0.33, 31.65], [-7.66, 1.22, 33.6], [-9.83, 3.12, 33.51], [-2.28, 1.32, 7.43], [-4.56, 2.64, 8.14], [-4.55, 0.0, 9.88], [-2.28, 1.32, 11.47], [-4.56, 2.63, 12.47], [-2.28, 1.32, 14.39], [-4.56, 2.63, 15.4], [-4.56, 0.0, 17.03], [-2.28, 1.32, 18.67], [-4.56, 2.63, 19.68], [-2.28, 1.32, 21.59], [-4.56, 2.63, 22.6], [-4.56, 0.0, 24.24], [-2.28, 1.32, 25.87], [-4.56, 2.63, 26.88], [-2.28, 1.32, 28.8], [-4.61, 2.68, 29.9], [-4.35, 0.07, 31.06], [-3.45, 1.34, 33.56], [-5.68, 3.17, 33.59], [-4.56, 5.27, 7.43], [-6.84, -1.31, 8.14], [-6.83, 3.95, 9.88], [-4.56, 5.26, 11.47], [-6.84, -1.32, 12.47], [-4.56, 5.26, 14.39], [-6.84, -1.32, 15.4], [-6.84, 3.95, 17.03], [-4.56, 5.26, 18.67], [-6.84, -1.32, 19.68], [-4.56, 5.26, 21.59], [-6.84, -1.32, 22.6], [-6.84, 3.95, 24.24], [-4.56, 5.26, 25.87], [-6.84, -1.32, 26.88], [-4.56, 5.26, 28.8], [-6.79, -1.27, 29.9], [-7.06, 4.01, 31.06], [-3.74, 5.16, 33.61], [-5.71, -0.77, 33.6], [-9.12, -2.63, 7.43], [-0.0, 2.64, 8.14], [-11.39, -3.94, 9.88], [-9.12, -2.63, 11.47], [0.0, 2.63, 12.47], [-9.12, -2.63, 14.39], [0.0, 2.63, 15.4], [0.0, 0.0, 17.03], [-9.12, -2.63, 18.67], [0.0, 2.63, 19.68], [-9.12, -2.63, 21.59], [0.0, 2.63, 22.6], [0.0, 0.0, 24.24], [-9.12, -2.63, 25.87], [0.0, 2.63, 26.88], [-9.12, -2.63, 28.8], [-0.01, 2.66, 29.9], [-11.4, 3.94, 30.99], [-7.93, -2.62, 33.55], [-0.03, 1.72, 33.53], [-0.0, 5.27, 7.43], [-2.28, 6.59, 8.14], [-2.27, 3.95, 9.88], [-11.4, 1.32, 11.47], [-2.28, 6.58, 12.47], [0.0, 5.26, 14.39], [-2.28, 6.58, 15.4], [-2.28, 3.95, 17.03], [0.0, 5.26, 18.67], [-2.28, 6.58, 19.68], [0.0, 5.26, 21.59], [-2.28, 6.58, 22.6], [-2.28, 3.95, 24.24], [0.0, 5.26, 25.87], [-2.28, 6.58, 26.88], [0.0, 5.26, 28.8], [-2.26, 6.52, 29.87], [-2.33, 3.67, 31.61], [-11.39, 0.67, 33.54], [-1.58, 7.05, 33.51], [-3.8, 1.19, 46.33], [-5.7, -0.78, 46.33], [-5.7, 1.19, 44.31], [-3.8, -0.78, 44.24], [-5.7, -0.79, 42.16], [-3.8, 1.19, 42.18], [-3.8, -0.79, 40.06], [-5.7, 1.19, 40.06], [-3.79, 1.19, 37.94], [-5.7, -0.78, 37.95], [-1.87, 5.16, 35.8], [-3.79, -0.78, 35.92], [-3.8, 5.14, 46.33], [-5.7, 3.16, 46.33], [-5.7, 5.14, 44.31], [-3.8, 3.16, 44.24], [-5.7, 3.16, 42.16], [-3.8, 5.14, 42.18], [-3.8, 3.17, 40.05], [-5.7, 5.14, 40.06], [-3.8, 5.14, 37.93], [-5.69, 3.17, 37.95], [-1.88, 1.15, 35.88], [-3.76, 3.18, 35.92], [-7.6, 1.19, 46.33], [-9.49, -0.78, 46.33], [-9.49, 1.19, 44.31], [-7.6, -0.78, 44.24], [-9.49, -0.79, 42.16], [-7.6, 1.19, 42.18], [-7.59, -0.78, 40.06], [-9.49, 1.19, 40.07], [-7.6, 1.2, 37.93], [-9.5, -0.79, 37.96], [-5.73, 5.16, 35.78], [-7.64, -0.76, 35.92], [-7.6, 5.14, 46.33], [-9.49, 3.16, 46.33], [-9.49, -2.76, 44.31], [-7.6, 3.16, 44.24], [-9.49, 3.16, 42.16], [-7.6, 5.14, 42.18], [-7.59, 3.16, 40.06], [-9.49, -2.76, 40.08], [-7.6, 5.14, 37.94], [-9.49, 3.16, 37.99], [-5.66, 1.21, 35.78], [-7.6, 3.17, 35.92], [-11.4, 1.19, 46.33], [-1.9, 3.16, 46.33], [-1.9, 5.14, 44.31], [-11.4, -0.78, 44.24], [-1.9, 3.16, 42.16], [-11.4, 1.19, 42.18], [-11.39, -0.79, 40.07], [-1.9, 5.14, 40.07], [-11.39, 1.19, 37.94], [-1.89, 3.16, 37.97], [-9.51, -2.8, 35.87], [-11.39, -0.81, 35.98], [-11.4, -2.76, 46.33], [-1.9, 7.11, 46.33], [-1.9, 1.19, 44.31], [-11.4, 3.16, 44.24], [-1.9, 7.11, 42.16], [-11.4, -2.76, 42.18], [-11.39, 3.16, 40.08], [-1.9, 1.19, 40.08], [-11.4, -2.78, 37.98], [-1.9, 7.1, 37.99], [-9.52, 1.21, 35.8], [-11.4, 3.18, 35.97]], "relaxed_positions_A": [[-6.84, 1.32, 7.43], [-9.12, 2.64, 8.14], [-9.11, 0.0, 9.88], [-6.84, 1.32, 11.47], [-9.12, 2.63, 12.47], [-6.84, 1.32, 14.39], [-9.12, 2.63, 15.4], [-9.12, 0.0, 17.03], [-6.84, 1.32, 18.67], [-9.12, 2.63, 19.68], [-6.84, 1.32, 21.59], [-9.12, 2.63, 22.6], [-9.12, 0.0, 24.24], [-6.84, 1.32, 25.87], [-9.12, 2.63, 26.88], [-6.84, 1.32, 28.8], [-9.14, 2.59, 29.8], [-9.11, -0.37, 31.76], [-7.65, 1.23, 33.62], [-9.81, 3.11, 33.53], [-2.28, 1.32, 7.43], [-4.56, 2.64, 8.14], [-4.55, 0.0, 9.88], [-2.28, 1.32, 11.47], [-4.56, 2.63, 12.47], [-2.28, 1.32, 14.39], [-4.56, 2.63, 15.4], [-4.56, 0.0, 17.03], [-2.28, 1.32, 18.67], [-4.56, 2.63, 19.68], [-2.28, 1.32, 21.59], [-4.56, 2.63, 22.6], [-4.56, 0.0, 24.24], [-2.28, 1.32, 25.87], [-4.56, 2.63, 26.88], [-2.28, 1.32, 28.8], [-4.6, 2.67, 29.86], [-4.3, 0.05, 31.14], [-3.37, 1.42, 33.56], [-5.69, 3.19, 33.64], [-4.56, 5.27, 7.43], [-6.84, -1.31, 8.14], [-6.83, 3.95, 9.88], [-4.56, 5.26, 11.47], [-6.84, -1.32, 12.47], [-4.56, 5.26, 14.39], [-6.84, -1.32, 15.4], [-6.84, 3.95, 17.03], [-4.56, 5.26, 18.67], [-6.84, -1.32, 19.68], [-4.56, 5.26, 21.59], [-6.84, -1.32, 22.6], [-6.84, 3.95, 24.24], [-4.56, 5.26, 25.87], [-6.84, -1.32, 26.88], [-4.56, 5.26, 28.8], [-6.79, -1.28, 29.86], [-7.09, 4.0, 31.14], [-3.76, 5.18, 33.61], [-5.7, -0.75, 33.65], [-9.12, -2.63, 7.43], [-0.0, 2.64, 8.14], [-11.39, -3.94, 9.88], [-9.12, -2.63, 11.47], [0.0, 2.63, 12.47], [-9.12, -2.63, 14.39], [0.0, 2.63, 15.4], [0.0, 0.0, 17.03], [-9.12, -2.63, 18.67], [0.0, 2.63, 19.68], [-9.12, -2.63, 21.59], [0.0, 2.63, 22.6], [0.0, 0.0, 24.24], [-9.12, -2.63, 25.87], [0.0, 2.63, 26.88], [-9.12, -2.63, 28.8], [-0.0, 2.67, 29.84], [-11.4, 3.95, 31.03], [-8.01, -2.53, 33.57], [-0.01, 1.71, 33.55], [-0.0, 5.27, 7.43], [-2.28, 6.59, 8.14], [-2.27, 3.95, 9.88], [-11.4, 1.32, 11.47], [-2.28, 6.58, 12.47], [0.0, 5.26, 14.39], [-2.28, 6.58, 15.4], [-2.28, 3.95, 17.03], [0.0, 5.26, 18.67], [-2.28, 6.58, 19.68], [0.0, 5.26, 21.59], [-2.28, 6.58, 22.6], [-2.28, 3.95, 24.24], [0.0, 5.26, 25.87], [-2.28, 6.58, 26.88], [0.0, 5.26, 28.8], [-2.26, 6.53, 29.8], [-2.29, 3.6, 31.75], [-11.39, 0.67, 33.47], [-1.59, 7.05, 33.52], [-3.8, 1.18, 46.38], [-5.7, -0.8, 46.38], [-5.7, 1.18, 44.37], [-3.8, -0.8, 44.3], [-5.7, -0.8, 42.22], [-3.8, 1.18, 42.24], [-3.8, -0.8, 40.11], [-5.7, 1.18, 40.11], [-3.8, 1.18, 37.99], [-5.7, -0.79, 38.0], [-1.87, 5.14, 35.81], [-3.79, -0.8, 35.99], [-3.8, 5.13, 46.38], [-5.7, 3.15, 46.38], [-5.7, 5.12, 44.37], [-3.8, 3.15, 44.3], [-5.7, 3.15, 42.22], [-3.8, 5.13, 42.24], [-3.8, 3.15, 40.11], [-5.7, 5.13, 40.11], [-3.8, 5.13, 37.99], [-5.69, 3.16, 38.0], [-1.87, 1.13, 35.91], [-3.76, 3.18, 35.98], [-7.6, 1.18, 46.38], [-9.5, -0.8, 46.38], [-9.5, 1.18, 44.37], [-7.6, -0.8, 44.3], [-9.5, -0.8, 42.22], [-7.6, 1.18, 42.24], [-7.59, -0.8, 40.11], [-9.49, 1.18, 40.11], [-7.6, 1.18, 37.99], [-9.5, -0.8, 38.01], [-5.73, 5.16, 35.82], [-7.64, -0.77, 35.97], [-7.6, 5.13, 46.38], [-9.5, 3.15, 46.38], [-9.5, -2.77, 44.37], [-7.6, 3.15, 44.3], [-9.5, 3.15, 42.22], [-7.6, 5.13, 42.24], [-7.59, 3.15, 40.11], [-9.49, -2.77, 40.11], [-7.6, 5.13, 37.99], [-9.5, 3.15, 38.03], [-5.66, 1.2, 35.83], [-7.6, 3.15, 36.0], [-11.4, 1.18, 46.38], [-1.9, 3.15, 46.38], [-1.9, 5.12, 44.37], [-11.4, -0.8, 44.3], [-1.9, 3.15, 42.22], [-11.4, 1.18, 42.24], [-11.4, -0.79, 40.11], [-1.9, 5.13, 40.11], [-11.4, 1.18, 37.98], [-1.9, 3.15, 38.01], [-9.53, -2.82, 35.91], [-11.4, -0.82, 36.0], [-11.4, -2.77, 46.38], [-1.9, 7.1, 46.38], [-1.9, 1.18, 44.37], [-11.4, 3.15, 44.3], [-1.9, 7.1, 42.22], [-11.4, -2.77, 42.24], [-11.39, 3.14, 40.12], [-1.9, 1.17, 40.11], [-11.4, -2.79, 38.03], [-1.9, 7.09, 38.03], [-9.52, 1.19, 35.82], [-11.4, 3.16, 35.97]], "largest_force_eV_per_A": 0.015}, "notes_on_the_results": {"warnings": ["The Fermi level has reached r²SCAN's own conduction band, whose carriers hold it back, so the barriers are less sure. The edges are read just behind the relaxed atoms.", "A negative barrier's size isn't reliable, since the edges were corrected after the charge had settled, and the k-mesh misses the band's extremum. It means that there is little or no barrier, and that the other is about the gap.", "The joined cell has rearranged, moving an atom of Mg in Mg₃Sb₂ by 1.3 Å, and another search could end elsewhere."]}, "run_times": ["structure search with the learned potential PET-MAD and D3 (172 atoms): 370 s on 16 vCPUs (Intel Xeon).", "r²SCAN+rVV10 potentials and edges of a bulk crystal in our DFT code (5 atoms): 9 s on 16 vCPUs (AMD EPYC).", "HSE06 band edges of a bulk crystal in our DFT code (5 atoms): 8 s on 16 vCPUs (AMD EPYC).", "r²SCAN+rVV10 relaxation of a slab in our DFT code, 5 runs (72 to 172 atoms): 20 to 1,236 s each on 16 vCPUs (AMD EPYC, Intel Xeon).", "r²SCAN+rVV10 single point of a slab in our DFT code, 5 runs (72 to 172 atoms): 18 to 606 s each on 16 vCPUs (AMD EPYC, Intel Xeon)."]}